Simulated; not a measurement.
{"material": "R-3m Ba₂PCl(0001) on Fm-3m Li₂S(111)", "family": "junctions of semiconductors and insulators", "design": {"substrate": "Li2S", "film": "Ba2PCl", "fit": 1}, "method": "One abrupt interface between two stoichiometric slabs in vacuum, at 0 K, with the film strained to the substrate. Indices are on the axes of each space group's standard setting. Each crystal was relaxed beforehand in r²SCAN+rVV10 in VASP. The learned potential PET-MAD ranked its faces and endings, and with D3 chose the arrangement, and but for magnetic metals and some other magnets set the film's thinning and inner displacements and each slab's far face, which DFT holds as they are. r²SCAN+rVV10 in our DFT code (PAW, 480 eV, dipole correction) relaxed up to 6 Å on each side of the interface, and the same atoms of each slab alone, for up to three pairs of endings. The values are those of the pair with the highest work of separation less the cost of its two cuts, which is the potential's less what the bare slabs gain in DFT. Band edges are those of the unstrained bulk crystals in HSE06, plus any spin–orbit shift from r²SCAN in VASP, lined up by the atoms' potentials in each slab's middle, and followed to the interface along any field there.", "check_against_measurements": {"summary": "The valence offsets were compared with published measurements on 103 pairs, whatever face was measured, and the conduction offsets on 40, many of them derived from measured gaps. They were 0.91 and 0.93 eV off (root mean square). Half of the valence offsets were within 0.38 eV, but 19 missed by over 1 eV, and the worst by 3.9 eV. Sorted afterwards, those with a face that is said to be made neutral by a partly filled plane, or with a warning of a field, did no better than predicting no change, and those with a gap of over 6 eV were about 1.2 eV off. The work and the dipole are unchecked. About a fifth of the library was added after this comparison: most of its magnets, ordered alloys and semimetals, every crystal of over 24 atoms, and those with Pr, Nd or a noble gas.", "properties": {"valence offset": {"bar": "missed, with a mean error in a change of 0.92 eV, against a bar of 0.35 and 1.76 for predicting no change", "least_change_taken_as_resolved": "0.95 eV"}, "conduction offset": {"bar": "missed, with a mean error in a change of 0.70 eV, against a bar of 0.35 and 1.42 for predicting no change", "least_change_taken_as_resolved": "0.95 eV"}}}, "known_limit": "Our DFT code often warns that a k-mesh, which is shifted off Γ, lacks the crystal's symmetry. For 107 bulk crystals with that warning, the HSE06 gaps were within 0.1 eV of VASP's. Its effect on the slabs is untested.", "warnings": ["Nothing tests how far the two crystals would react in time, or whether this interface could be grown. Other faces, endings or oxygen contents can give very different values."], "caution": "Some of these results are doubtful; see the notes after them.", "substrate": {"formula": "Li2S", "space_group": "Fm-3m", "lattice_lengths_A": [5.66, 5.66, 5.66], "face": "(111)", "cells_in_the_ending": 1, "outer_planes_before_relaxing": "Li, S at 0.8 Å, Li at 1.6 Å", "on_the_relaxed_bare_face": "each element's outermost atom lies at a depth of 0.0 Å for Li and 0.7 Å for S", "hse06_gap_eV": 4.32, "r2scan_rvv10_gap_without_spin_orbit_coupling_eV": 3.8, "spin_orbit_coupling_included": false, "bare_ionisation_energy_eV": 5.18, "bare_electron_affinity_eV": 0.86}, "film": {"formula": "Ba2PCl", "space_group": "R-3m", "lattice_lengths_A": [4.645, 4.645, 22.327], "face": "(0001)", "cells_in_the_ending": 2, "outer_planes_before_relaxing": "Cl, Ba₂ at 2.0 Å", "on_the_relaxed_bare_face": "each element's outermost atom lies at a depth of 0.0 Å for Cl, 1.7 Å for Ba and 3.4 Å for P", "note": "The lattice lengths are the unstrained crystal's, and the bare levels the strained film's.", "hse06_gap_eV": 1.82, "r2scan_rvv10_gap_without_spin_orbit_coupling_eV": 1.33, "spin_orbit_coupling_included": true, "bare_ionisation_energy_eV": 4.37, "bare_electron_affinity_eV": 2.56}, "fit": "6 cells of Ba₂PCl(0001) on 8 of Li₂S(111), with [01-10] along [10-1], in 111.0 Å² and 216 atoms; the film is strained by −0.5% and −0.5% in the plane and +0.6% along its normal", "values": {"valence_offset_eV": 1.03, "conduction_offset_eV": -1.48, "work_of_separation_J_per_m2": 0.21, "shortest_distance_across_A": 2.42, "interface_dipole_eV": 0.23, "alignment": "straddling (type I), with the lower conduction edge in Ba₂PCl and the higher valence edge in Ba₂PCl"}, "standard_errors": {}, "definitions": {"valence_offset_eV": "The film's valence edge less the substrate's.", "conduction_offset_eV": "The film's conduction edge less the substrate's.", "work_of_separation_J_per_m2": "The energy to part the interface into two relaxed slabs, with the film still strained.", "shortest_distance_across_A": "The shortest distance between an atom of the substrate and one of the film.", "interface_dipole_eV": "How far joining raises the film's levels against the substrate's, from where a common vacuum level puts them."}, "search": ["the learned potential PET-MAD, with D3's dispersion, relaxed 32 placings, and has a work of separation of 0.26 J/m² for this one", "Li₂S ends, before relaxing and in one cell of its face, in Li, S at 0.8 Å, Li at 1.6 Å", "Ba₂PCl(0001) is made neutral by a partly filled outer plane, and ends, before relaxing and in 2 cells of its face, in Cl, Ba₂ at 2.0 Å"], "other_endings": [], "bonding": "shortest distance across 2.42 Å (Cl–Li, the film's atom first); contacts within 1.17 times their covalent radii and 0.7 Å of both atoms' shortest: Cl–Li 2.7 per nm² at 2.42–2.44 Å, Ba–Li 0.9 per nm² at 4.01 Å", "structure": {"cell_A": [[8.004, 0.0, 0.0], [0.0, 13.864, 0.0], [0.0, 0.0, 56.0]], "symbols": "Li S Li Li S Li Li S Li Li S Li Li S Li Li S Li Li S Li Li S Li Li S Li Li S Li Li S Li Li S Li Li S Li Li S Li Li S Li Li S Li Li S Li Li S Li Li S Li Li S Li Li S Li Li S Li Li S Li Li S Li Li S Li Li S Li Li S Li Li S Li Li S Li Li S Li Li S Li Li S Li Li S Li Li S Li Li S Li Li S Li Li S Li Li S Li Li S Li Li S Li Li S Li Li S Li Li S Li Li S Li Li S Li Li S Li Li S Li Li S Li Cl Ba Ba P P Ba Ba Cl Cl Ba Ba P P Ba Ba Cl Cl Ba Ba P P Ba Ba Cl Cl Ba Ba P P Ba Ba Cl Cl Ba Ba P P Ba Ba Cl Cl Ba Ba P P Ba Ba Cl Cl Ba Ba P P Ba Ba Cl Cl Ba Ba P P Ba Ba Cl Cl Ba Ba P P Ba Ba Cl", "substrate_atoms": 144, "positions_from_the_learned_potential_A": [[4.01, 0.0, 7.12], [2.0, 1.16, 7.78], [0.0, 2.31, 8.62], [2.0, 1.15, 10.24], [0.0, 2.31, 11.06], [4.0, -0.0, 11.86], [0.0, 2.31, 13.5], [4.0, -0.0, 14.31], [2.0, 1.16, 15.13], [4.0, -0.0, 16.76], [2.0, 1.16, 17.58], [0.0, 2.31, 18.4], [2.0, 1.16, 20.03], [0.01, 2.3, 20.86], [3.99, 13.86, 21.68], [7.96, 2.3, 23.3], [7.98, 0.01, 24.3], [2.01, 1.17, 24.68], [0.0, 0.0, 7.12], [6.01, 1.16, 7.78], [4.01, 2.31, 8.62], [6.0, 1.15, 10.24], [4.0, 2.31, 11.06], [8.0, 13.86, 11.86], [4.0, 2.31, 13.5], [8.0, -0.0, 14.31], [6.0, 1.16, 15.13], [8.0, -0.0, 16.76], [6.0, 1.16, 17.58], [4.0, 2.31, 18.4], [6.0, 1.16, 20.03], [3.99, 2.31, 20.85], [8.0, 13.86, 21.71], [4.03, 2.31, 23.27], [3.98, 0.01, 24.16], [5.93, 1.25, 24.93], [6.01, 3.47, 7.12], [4.01, 4.62, 7.78], [2.0, 5.78, 8.62], [4.0, 4.62, 10.24], [2.0, 5.78, 11.06], [6.0, 3.47, 11.86], [2.0, 5.78, 13.5], [6.0, 3.47, 14.31], [4.0, 4.62, 15.13], [6.0, 3.47, 16.76], [4.0, 4.62, 17.58], [2.0, 5.78, 18.4], [4.0, 4.62, 20.03], [1.98, 5.76, 20.84], [6.01, 3.48, 21.58], [1.98, 5.76, 23.25], [1.99, 3.49, 24.29], [4.05, 4.66, 24.62], [4.01, 6.93, 7.12], [2.0, 8.09, 7.78], [0.0, 9.24, 8.62], [2.0, 8.09, 10.24], [0.0, 9.24, 11.06], [4.0, 6.93, 11.86], [0.0, 9.24, 13.5], [4.0, 6.93, 14.31], [2.0, 8.09, 15.13], [4.0, 6.93, 16.76], [2.0, 8.09, 17.58], [0.0, 9.24, 18.4], [2.0, 8.09, 20.03], [0.02, 9.24, 20.85], [3.98, 6.94, 21.57], [7.98, 9.21, 23.29], [0.0, 6.94, 24.19], [2.02, 8.07, 24.62], [2.0, 3.47, 7.12], [0.0, 4.62, 7.78], [6.01, 5.78, 8.62], [0.0, 4.62, 10.24], [6.0, 5.78, 11.06], [2.0, 3.47, 11.86], [6.0, 5.78, 13.5], [2.0, 3.47, 14.31], [0.0, 4.62, 15.13], [2.0, 3.47, 16.76], [0.0, 4.62, 17.58], [6.0, 5.78, 18.4], [0.0, 4.62, 20.03], [6.01, 5.79, 20.8], [1.99, 3.46, 21.69], [5.99, 5.83, 23.19], [6.01, 3.52, 23.94], [7.94, 4.64, 24.64], [0.0, 6.93, 7.12], [6.01, 8.09, 7.78], [4.01, 9.24, 8.62], [6.0, 8.09, 10.24], [4.0, 9.24, 11.06], [8.0, 6.93, 11.86], [4.0, 9.24, 13.5], [8.0, 6.93, 14.31], [6.0, 8.09, 15.13], [8.0, 6.93, 16.76], [6.0, 8.09, 17.58], [4.0, 9.24, 18.4], [6.0, 8.09, 20.03], [3.98, 9.26, 20.82], [0.01, 6.93, 21.65], [4.02, 9.26, 23.24], [3.95, 6.93, 23.93], [5.91, 8.03, 24.85], [6.01, 10.4, 7.12], [4.01, 11.55, 7.78], [2.0, 12.71, 8.62], [4.0, 11.55, 10.24], [2.0, 12.71, 11.06], [6.0, 10.4, 11.86], [2.0, 12.71, 13.5], [6.0, 10.4, 14.31], [4.0, 11.55, 15.13], [6.0, 10.4, 16.76], [4.0, 11.55, 17.58], [2.0, 12.71, 18.4], [4.0, 11.55, 20.03], [1.99, 12.7, 20.89], [6.01, 10.4, 21.61], [2.03, 12.67, 23.37], [2.0, 10.4, 24.32], [4.12, 11.53, 24.91], [2.0, 10.4, 7.12], [0.0, 11.55, 7.78], [6.01, 12.71, 8.62], [0.0, 11.55, 10.24], [6.0, 12.71, 11.06], [2.0, 10.4, 11.86], [6.0, 12.71, 13.5], [2.0, 10.4, 14.31], [0.0, 11.55, 15.13], [2.0, 10.4, 16.76], [0.0, 11.55, 17.58], [6.0, 12.71, 18.4], [0.0, 11.55, 20.03], [6.01, 12.72, 20.85], [2.0, 10.4, 21.7], [5.97, 12.73, 23.3], [6.01, 10.34, 23.98], [7.93, 11.52, 24.65], [1.23, 0.06, 48.88], [2.51, 2.36, 47.15], [6.76, 4.68, 47.01], [3.99, 0.05, 45.43], [7.97, 2.37, 45.32], [5.26, 2.36, 43.71], [1.35, 0.06, 43.68], [6.64, 0.05, 41.61], [2.64, 2.37, 41.61], [7.98, 2.37, 39.56], [3.97, 4.68, 39.56], [1.31, 0.05, 37.86], [5.31, 2.37, 37.86], [2.64, 2.37, 36.17], [6.64, 0.05, 36.17], [3.97, 0.05, 34.12], [7.98, 2.37, 34.12], [5.3, 2.37, 32.01], [1.33, 4.67, 32.01], [6.68, 0.05, 30.35], [2.62, 2.37, 30.35], [7.94, 2.33, 28.61], [4.03, 0.04, 28.62], [5.33, 2.31, 27.03], [1.23, 4.68, 48.88], [2.51, 6.99, 47.15], [6.76, 9.3, 47.01], [3.99, 4.68, 45.43], [7.97, 6.99, 45.32], [5.26, 6.98, 43.71], [1.35, 4.68, 43.68], [6.64, 4.68, 41.61], [2.64, 6.99, 41.61], [7.98, 6.99, 39.56], [3.97, 9.3, 39.56], [1.31, 4.68, 37.86], [5.31, 6.99, 37.86], [2.64, 6.99, 36.17], [6.64, 4.68, 36.17], [3.97, 4.68, 34.12], [7.98, 6.99, 34.12], [5.3, 6.98, 31.99], [1.33, 9.28, 32.02], [6.69, 4.66, 30.32], [2.63, 6.98, 30.33], [7.93, 7.0, 28.61], [4.05, 4.66, 28.61], [5.34, 7.02, 27.02], [1.23, 9.3, 48.88], [2.51, 11.61, 47.15], [6.76, 0.05, 47.01], [3.99, 9.3, 45.43], [7.97, 11.61, 45.32], [5.26, 11.61, 43.71], [1.35, 9.3, 43.68], [6.64, 9.3, 41.61], [2.64, 11.61, 41.61], [7.98, 11.61, 39.56], [3.97, 0.05, 39.56], [1.31, 9.3, 37.86], [5.31, 11.61, 37.86], [2.64, 11.61, 36.17], [6.64, 9.3, 36.17], [3.97, 9.3, 34.12], [7.98, 11.61, 34.12], [5.29, 11.6, 32.01], [1.33, 0.05, 32.03], [6.68, 9.31, 30.34], [2.6, 11.6, 30.36], [7.93, 11.63, 28.64], [4.04, 9.31, 28.62], [5.3, 11.63, 27.03]], "relaxed_positions_A": [[4.01, 0.0, 7.12], [2.0, 1.16, 7.78], [0.0, 2.31, 8.62], [2.0, 1.15, 10.24], [0.0, 2.31, 11.06], [4.0, 0.0, 11.86], [0.0, 2.31, 13.5], [4.0, 0.0, 14.31], [2.0, 1.16, 15.13], [4.0, 0.0, 16.76], [2.0, 1.16, 17.58], [0.0, 2.31, 18.4], [2.0, 1.16, 20.03], [0.01, 2.3, 20.86], [3.99, 13.86, 21.7], [7.97, 2.29, 23.31], [7.99, 0.01, 24.28], [2.02, 1.16, 24.75], [0.0, 0.0, 7.12], [6.01, 1.16, 7.78], [4.01, 2.31, 8.62], [6.0, 1.15, 10.24], [4.0, 2.31, 11.06], [8.0, 13.86, 11.86], [4.0, 2.31, 13.5], [8.0, 0.0, 14.31], [6.0, 1.16, 15.13], [8.0, 0.0, 16.76], [6.0, 1.16, 17.58], [4.0, 2.31, 18.4], [6.0, 1.16, 20.03], [3.99, 2.31, 20.85], [8.01, 13.85, 21.72], [4.04, 2.31, 23.29], [3.99, 0.01, 24.17], [5.93, 1.26, 25.01], [6.01, 3.47, 7.12], [4.01, 4.62, 7.78], [2.0, 5.78, 8.62], [4.0, 4.62, 10.24], [2.0, 5.78, 11.06], [6.0, 3.47, 11.86], [2.0, 5.78, 13.5], [6.0, 3.47, 14.31], [4.0, 4.62, 15.13], [6.0, 3.47, 16.76], [4.0, 4.62, 17.58], [2.0, 5.78, 18.4], [4.0, 4.62, 20.03], [1.99, 5.76, 20.84], [6.01, 3.48, 21.61], [1.99, 5.76, 23.27], [2.0, 3.48, 24.25], [4.06, 4.66, 24.69], [4.01, 6.93, 7.12], [2.0, 8.09, 7.78], [0.0, 9.24, 8.62], [2.0, 8.09, 10.24], [0.0, 9.24, 11.06], [4.0, 6.93, 11.86], [0.0, 9.24, 13.5], [4.0, 6.93, 14.31], [2.0, 8.09, 15.13], [4.0, 6.93, 16.76], [2.0, 8.09, 17.58], [0.0, 9.24, 18.4], [2.0, 8.09, 20.03], [0.02, 9.24, 20.85], [3.98, 6.94, 21.6], [7.98, 9.2, 23.31], [0.01, 6.93, 24.18], [2.03, 8.06, 24.69], [2.0, 3.47, 7.12], [0.0, 4.62, 7.78], [6.01, 5.78, 8.62], [0.0, 4.62, 10.24], [6.0, 5.78, 11.06], [2.0, 3.47, 11.86], [6.0, 5.78, 13.5], [2.0, 3.47, 14.31], [0.0, 4.62, 15.13], [2.0, 3.47, 16.76], [0.0, 4.62, 17.58], [6.0, 5.78, 18.4], [0.0, 4.62, 20.03], [6.01, 5.79, 20.81], [2.0, 3.45, 21.7], [6.0, 5.83, 23.22], [6.02, 3.52, 23.99], [7.96, 4.63, 24.71], [0.0, 6.93, 7.12], [6.01, 8.09, 7.78], [4.01, 9.24, 8.62], [6.0, 8.09, 10.24], [4.0, 9.24, 11.06], [8.0, 6.93, 11.86], [4.0, 9.24, 13.5], [8.0, 6.93, 14.31], [6.0, 8.09, 15.13], [8.0, 6.93, 16.76], [6.0, 8.09, 17.58], [4.0, 9.24, 18.4], [6.0, 8.09, 20.03], [3.99, 9.26, 20.83], [0.01, 6.93, 21.66], [4.03, 9.25, 23.27], [3.96, 6.93, 23.98], [5.92, 8.01, 24.94], [6.01, 10.4, 7.12], [4.01, 11.55, 7.78], [2.0, 12.71, 8.62], [4.0, 11.55, 10.24], [2.0, 12.71, 11.06], [6.0, 10.4, 11.86], [2.0, 12.71, 13.5], [6.0, 10.4, 14.31], [4.0, 11.55, 15.13], [6.0, 10.4, 16.76], [4.0, 11.55, 17.58], [2.0, 12.71, 18.4], [4.0, 11.55, 20.03], [1.99, 12.7, 20.89], [6.01, 10.39, 21.64], [2.04, 12.68, 23.38], [2.01, 10.4, 24.29], [4.14, 11.55, 24.99], [2.0, 10.4, 7.12], [0.0, 11.55, 7.78], [6.01, 12.71, 8.62], [0.0, 11.55, 10.24], [6.0, 12.71, 11.06], [2.0, 10.4, 11.86], [6.0, 12.71, 13.5], [2.0, 10.4, 14.31], [0.0, 11.55, 15.13], [2.0, 10.4, 16.76], [0.0, 11.55, 17.58], [6.0, 12.71, 18.4], [0.0, 11.55, 20.03], [6.01, 12.72, 20.86], [2.0, 10.4, 21.72], [5.97, 12.73, 23.32], [6.02, 10.34, 24.03], [7.94, 11.52, 24.71], [1.24, 0.06, 48.93], [2.52, 2.37, 47.2], [6.77, 4.68, 47.05], [4.0, 0.06, 45.48], [7.97, 2.37, 45.37], [5.27, 2.37, 43.76], [1.36, 0.06, 43.73], [6.65, 0.06, 41.66], [2.65, 2.37, 41.66], [7.98, 2.37, 39.61], [3.98, 4.68, 39.61], [1.31, 0.06, 37.91], [5.32, 2.37, 37.91], [2.65, 2.37, 36.22], [6.65, 0.06, 36.22], [3.98, 0.06, 34.17], [7.98, 2.37, 34.17], [5.3, 2.37, 32.12], [1.33, 4.68, 32.12], [6.67, 0.05, 30.46], [2.62, 2.38, 30.43], [7.93, 2.35, 28.76], [4.02, 0.05, 28.73], [5.33, 2.29, 27.12], [1.24, 4.68, 48.93], [2.52, 6.99, 47.2], [6.77, 9.3, 47.05], [4.0, 4.68, 45.48], [7.97, 6.99, 45.37], [5.27, 6.99, 43.76], [1.36, 4.68, 43.73], [6.65, 4.68, 41.66], [2.65, 6.99, 41.66], [7.98, 6.99, 39.61], [3.98, 9.3, 39.61], [1.31, 4.68, 37.91], [5.32, 6.99, 37.91], [2.65, 6.99, 36.22], [6.65, 4.68, 36.22], [3.98, 4.68, 34.17], [7.98, 6.99, 34.17], [5.31, 6.99, 32.11], [1.33, 9.29, 32.12], [6.67, 4.68, 30.43], [2.64, 6.98, 30.41], [7.95, 7.0, 28.75], [4.05, 4.67, 28.7], [5.4, 7.02, 27.11], [1.24, 9.3, 48.93], [2.52, 11.61, 47.2], [6.77, 0.06, 47.05], [4.0, 9.3, 45.48], [7.97, 11.61, 45.37], [5.27, 11.61, 43.76], [1.36, 9.3, 43.73], [6.65, 9.3, 41.66], [2.65, 11.61, 41.66], [7.98, 11.61, 39.61], [3.98, 0.06, 39.61], [1.31, 9.3, 37.91], [5.32, 11.61, 37.91], [2.65, 11.61, 36.22], [6.65, 9.3, 36.22], [3.98, 9.3, 34.17], [7.98, 11.61, 34.17], [5.3, 11.61, 32.13], [1.33, 0.06, 32.13], [6.67, 9.31, 30.44], [2.61, 11.6, 30.44], [7.93, 11.62, 28.76], [4.04, 9.31, 28.7], [5.29, 11.66, 27.12]], "largest_force_eV_per_A": 0.039}, "notes_on_the_results": {"warnings": ["Ba₂PCl's bare levels, and so the dipole, are those of its partly filled plane, and may be far from a real surface's. So may the line-up, where the crystals hardly bond."]}, "run_times": ["structure search with the learned potential PET-MAD and D3 (216 atoms): 278 s on 16 vCPUs (AMD EPYC).", "r²SCAN+rVV10 potentials and edges of a bulk crystal in our DFT code, 2 runs (3 to 4 atoms): 6 s each on 16 vCPUs (AMD EPYC).", "HSE06 band edges of a bulk crystal in our DFT code, 2 runs (3 to 4 atoms): 5 to 13 s each on 16 vCPUs (AMD EPYC, Intel Xeon).", "r²SCAN+rVV10 relaxation of a slab in our DFT code, 3 runs (72 to 216 atoms): 31 to 823 s each on 16 vCPUs (AMD EPYC, Intel Xeon).", "r²SCAN+rVV10 single point of a slab in our DFT code, 3 runs (72 to 216 atoms): 39 to 334 s each on 16 vCPUs (AMD EPYC, Intel Xeon)."]}